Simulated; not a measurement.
{"material": "Amm2 BaTiO₃(010) on P6₁ In₂Se₃(10-10)", "family": "junctions of semiconductors and insulators", "design": {"substrate": "In2Se3", "film": "BaTiO3 Amm2", "fit": 1}, "method": "One abrupt interface between two stoichiometric slabs in vacuum, at 0 K, with the film strained to the substrate. Indices are on the axes of each space group's standard setting. Each crystal was relaxed beforehand in r²SCAN+rVV10 in VASP. The learned potential PET-MAD ranked its faces and endings, and with D3 chose the arrangement, and but for magnetic metals and some other magnets set the film's thinning and inner displacements and each slab's far face, which DFT holds as they are. r²SCAN+rVV10 in our DFT code (PAW, 480 eV, dipole correction) relaxed up to 6 Å on each side of the interface, and the same atoms of each slab alone, for up to three pairs of endings. The values are those of the pair with the highest work of separation less the cost of its two cuts, which is the potential's less what the bare slabs gain in DFT. Band edges are those of the unstrained bulk crystals in HSE06, plus any spin–orbit shift from r²SCAN in VASP, lined up by the atoms' potentials in each slab's middle, and followed to the interface along any field there.", "check_against_measurements": {"summary": "The valence offsets were compared with published measurements on 103 pairs, whatever face was measured, and the conduction offsets on 40, many of them derived from measured gaps. They were 0.91 and 0.93 eV off (root mean square). Half of the valence offsets were within 0.38 eV, but 19 missed by over 1 eV, and the worst by 3.9 eV. Sorted afterwards, those with a face that is said to be made neutral by a partly filled plane, or with a warning of a field, did no better than predicting no change, and those with a gap of over 6 eV were about 1.2 eV off. The work and the dipole are unchecked. About a fifth of the library was added after this comparison: most of its magnets, ordered alloys and semimetals, every crystal of over 24 atoms, and those with Pr, Nd or a noble gas.", "properties": {"valence offset": {"bar": "missed, with a mean error in a change of 0.92 eV, against a bar of 0.35 and 1.76 for predicting no change", "least_change_taken_as_resolved": "0.95 eV"}, "conduction offset": {"bar": "missed, with a mean error in a change of 0.70 eV, against a bar of 0.35 and 1.42 for predicting no change", "least_change_taken_as_resolved": "0.95 eV"}}}, "warnings": ["Only those faces of In₂Se₃ that have small cells were tried, so it may have one of lower energy.", "Nothing tests how far the two crystals would react in time, or whether this interface could be grown. Other faces, endings or oxygen contents can give very different values."], "caution": "Some of these results are doubtful; see the notes after them.", "substrate": {"formula": "In2Se3", "space_group": "P6_1", "lattice_lengths_A": [7.203, 7.203, 19.316], "face": "(10-10)", "cells_in_the_ending": 1, "outer_planes_before_relaxing": "In₂Se₄, In₂Se₂ at 0.4 Å, Se₃ at 2.0 Å, In₄Se at 2.3 Å", "on_the_relaxed_bare_face": "each element's outermost atom lies at a depth of 0.0 Å for Se and 1.0 Å for In", "hse06_gap_eV": 1.86, "r2scan_rvv10_gap_without_spin_orbit_coupling_eV": 1.48, "spin_orbit_coupling_included": true, "bare_ionisation_energy_eV": 6.36, "bare_electron_affinity_eV": 4.5}, "film": {"formula": "BaTiO3", "space_group": "Amm2", "lattice_lengths_A": [3.972, 5.668, 5.683], "face": "(010)", "cells_in_the_ending": 1, "outer_planes_before_relaxing": "O, BaTiO at 1.4 Å, O₂ at 2.8 Å (the cut goes through a plane of O₂, and leaves it partly filled, with O)", "on_the_relaxed_bare_face": "each element's outermost atom lies at a depth of 0.0 Å for O, 1.0 Å for Ba and 1.2 Å for Ti", "note": "The lattice lengths are the unstrained crystal's, and the bare levels the strained film's.", "hse06_gap_eV": 3.52, "r2scan_rvv10_gap_without_spin_orbit_coupling_eV": 2.44, "spin_orbit_coupling_included": true, "bare_ionisation_energy_eV": 6.93, "bare_electron_affinity_eV": 3.42}, "fit": "6 cells of BaTiO₃(010) on 1 of In₂Se₃(10-10), with [10-1] along [1-210], in 139.1 Å² and 330 atoms; the film is strained by +4.0% and −1.2% in the plane and +0.1% along its normal", "values": {"valence_offset_eV": -1.9, "conduction_offset_eV": -0.25, "work_of_separation_J_per_m2": 0.67, "shortest_distance_across_A": 2.1, "interface_dipole_eV": -1.33, "alignment": "staggered (type II), with the lower conduction edge in BaTiO₃ and the higher valence edge in In₂Se₃"}, "standard_errors": {}, "definitions": {"valence_offset_eV": "The film's valence edge less the substrate's.", "conduction_offset_eV": "The film's conduction edge less the substrate's.", "work_of_separation_J_per_m2": "The energy to part the interface into two relaxed slabs, with the film still strained.", "shortest_distance_across_A": "The shortest distance between an atom of the substrate and one of the film.", "interface_dipole_eV": "How far joining raises the film's levels against the substrate's, from where a common vacuum level puts them."}, "search": ["the learned potential PET-MAD, with D3's dispersion, relaxed 64 placings of 2 pairs of endings, and has a work of separation of 0.69 J/m² for this one", "In₂Se₃ ends, before relaxing and in one cell of its face, in In₂Se₄, In₂Se₂ at 0.4 Å, Se₃ at 2.0 Å, In₄Se at 2.3 Å", "BaTiO₃ ends, before relaxing and in one cell of its face, in O, BaTiO at 1.4 Å, O₂ at 2.8 Å (the cut goes through a plane of O₂, and leaves it partly filled, with O)"], "other_endings": ["in the same DFT with In₂Se₃ ending in Se₂, In₂Se at 0.5 Å, In₂Se₂ at 2.3 Å, In₂Se₄ at 2.6 Å (the cut goes through a plane of Se₃, and leaves it partly filled, with Se₂), which ranks 0.16 J/m² behind: valence offset −1.86 eV, conduction offset −0.21 eV, dipole −0.84 eV and work of separation 0.53 J/m², with a bare ionisation energy of 5.92 eV for In₂Se₃ and O–In nearest across (its joined cell's furthest atom, of Se, moved 0.98 Å)"], "bonding": "shortest distance across 2.10 Å (O–In, the film's atom first); contacts within 1.17 times their covalent radii and 0.7 Å of both atoms' shortest: O–In 2.9 per nm² at 2.10–2.16 Å, Ba–Se 5.7 per nm² at 3.16–3.59 Å", "structure": {"cell_A": [[7.203, 0.0, 0.0], [0.0, 19.316, 0.0], [0.0, 0.0, 60.48]], "symbols": "Se Se Se In Se In In In Se Se Se Se Se In In In In Se Se Se Se Se In In In Se In Se Se Se Se Se Se In Se In In In Se Se Se Se Se In In In In Se Se Se Se Se In In In Se In Se Se Se Se Se Se In Se In In In Se Se Se Se Se In In In In Se Se Se Se Se In In In Se In Se Se Se Se Se Se In Se In In In Se Se Se Se Se In In In In Se Se Se Se Se In In In Se In Se Se Se O Ba Ti O O O Ba Ti O O O Ba Ti O O O Ba Ti O O O Ba Ti O O O Ba Ti O O O Ba Ti O O O Ba Ti O O O Ba Ti O O O Ba Ti O O O Ba Ti O O O Ba Ti O O O Ba Ti O O O Ba Ti O O O Ba Ti O O O Ba Ti O O O Ba Ti O O O Ba Ti O O O Ba Ti O O O Ba Ti O O O Ba Ti O O O Ba Ti O O O Ba Ti O O O Ba Ti O O O Ba Ti O O O Ba Ti O O O Ba Ti O O O Ba Ti O O O Ba Ti O O O Ba Ti O O O Ba Ti O O O Ba Ti O O O Ba Ti O O O Ba Ti O O O Ba Ti O O O Ba Ti O O O Ba Ti O O O Ba Ti O O O Ba Ti O O O Ba Ti O O O Ba Ti O O O Ba Ti O O", "substrate_atoms": 120, "positions_from_the_learned_potential_A": [[2.48, 18.68, 8.33], [4.63, 10.37, 8.19], [2.42, 6.29, 8.2], [2.98, 3.97, 8.85], [5.3, 15.63, 8.49], [4.66, 0.6, 8.93], [4.36, 12.81, 8.91], [2.75, 16.02, 9.02], [5.07, 2.86, 7.93], [2.02, 13.69, 8.33], [5.8, 6.84, 10.1], [1.23, 9.59, 10.28], [1.25, 2.77, 10.34], [1.19, 6.95, 10.36], [5.76, 9.68, 10.36], [1.43, 19.25, 10.74], [6.25, 16.29, 10.74], [6.12, 12.7, 10.86], [5.99, 19.05, 10.89], [1.54, 16.51, 11.31], [5.13, 3.63, 12.3], [2.16, 12.81, 12.47], [4.76, 6.54, 12.47], [2.56, 3.28, 12.58], [2.27, 10.16, 12.59], [2.17, 6.09, 12.62], [4.66, 13.39, 12.79], [4.6, 16.05, 12.73], [2.92, 0.42, 12.81], [4.71, 9.37, 12.79], [6.08, 18.99, 14.56], [0.73, 10.05, 14.67], [6.27, 6.39, 14.68], [6.08, 3.75, 14.7], [1.41, 15.77, 14.73], [1.29, 0.53, 14.8], [1.05, 12.89, 14.88], [6.03, 16.11, 14.95], [1.4, 3.17, 14.95], [5.69, 13.27, 15.12], [2.24, 6.83, 16.38], [4.87, 9.61, 16.57], [4.67, 2.9, 16.67], [4.79, 6.97, 16.74], [2.23, 9.67, 16.77], [4.98, 0.01, 16.91], [2.41, 16.63, 16.93], [2.53, 12.55, 17.0], [2.33, 19.27, 17.11], [4.96, 16.49, 17.29], [1.51, 3.61, 18.55], [5.8, 12.83, 18.72], [1.17, 6.45, 18.73], [6.15, 3.23, 18.8], [5.92, 10.19, 18.88], [5.79, 6.12, 18.95], [1.12, 13.41, 18.97], [0.93, 16.05, 18.99], [6.48, 0.39, 19.01], [1.12, 9.34, 19.12], [2.48, 18.99, 20.8], [4.33, 10.05, 20.91], [2.67, 6.39, 20.92], [2.48, 3.75, 20.94], [5.01, 15.77, 20.96], [4.89, 0.53, 21.04], [4.65, 12.89, 21.11], [2.43, 16.11, 21.18], [5.0, 3.17, 21.19], [2.09, 13.27, 21.36], [5.84, 6.83, 22.62], [1.27, 9.61, 22.81], [1.07, 2.9, 22.91], [1.19, 6.97, 22.98], [5.83, 9.67, 23.01], [1.38, 0.01, 23.15], [6.01, 16.63, 23.17], [6.14, 12.55, 23.24], [5.93, 19.27, 23.35], [1.36, 16.49, 23.53], [5.12, 3.61, 24.79], [2.2, 12.83, 24.96], [4.77, 6.45, 24.97], [2.55, 3.23, 25.04], [2.31, 10.19, 25.11], [2.19, 6.12, 25.19], [4.72, 13.41, 25.21], [4.53, 16.05, 25.23], [2.87, 0.39, 25.24], [4.73, 9.34, 25.35], [6.21, 18.88, 26.91], [0.61, 10.05, 27.05], [6.19, 6.42, 27.21], [6.12, 3.78, 27.17], [1.42, 15.7, 27.13], [1.35, 0.55, 27.3], [0.97, 12.86, 27.31], [6.06, 16.07, 27.4], [1.45, 3.19, 27.41], [5.62, 13.26, 27.61], [2.17, 6.92, 28.98], [4.54, 9.74, 29.05], [5.06, 2.79, 29.28], [4.75, 7.1, 29.3], [1.88, 9.66, 29.28], [5.16, 19.29, 29.25], [2.32, 16.61, 29.36], [2.05, 12.5, 29.66], [2.56, 19.25, 29.51], [4.86, 16.41, 29.71], [2.17, 3.55, 30.95], [4.97, 13.16, 31.42], [1.24, 5.96, 31.2], [7.01, 2.61, 31.04], [5.36, 10.58, 31.34], [5.81, 5.89, 31.31], [0.3, 13.52, 31.24], [0.8, 16.04, 31.34], [6.98, 0.02, 31.08], [0.48, 9.37, 31.46], [2.61, 6.28, 52.55], [5.01, 7.11, 51.51], [1.66, 7.05, 51.32], [2.47, 8.8, 51.4], [2.54, 6.36, 49.9], [0.06, 8.0, 50.05], [2.64, 8.76, 48.54], [6.37, 8.75, 48.61], [4.94, 7.12, 48.6], [0.13, 7.98, 47.19], [2.53, 6.37, 47.14], [5.05, 7.1, 45.75], [1.52, 7.05, 45.75], [2.57, 8.76, 45.75], [2.53, 6.37, 44.35], [0.12, 7.98, 44.3], [2.65, 8.71, 42.91], [6.33, 8.66, 42.91], [4.97, 7.15, 42.91], [0.13, 7.98, 41.52], [2.53, 6.37, 41.47], [5.05, 7.1, 40.07], [1.52, 7.05, 40.07], [2.57, 8.76, 40.07], [2.51, 6.35, 38.68], [0.12, 7.94, 38.57], [2.63, 8.73, 37.3], [6.32, 8.71, 37.22], [4.87, 7.11, 37.2], [7.2, 7.95, 35.71], [2.46, 6.31, 35.81], [4.88, 7.18, 34.19], [1.48, 7.14, 34.56], [2.4, 8.74, 34.55], [2.17, 6.42, 33.03], [0.21, 3.06, 52.55], [2.61, 3.89, 51.51], [6.46, 3.83, 51.32], [0.06, 5.58, 51.4], [0.14, 3.14, 49.9], [4.86, 4.78, 50.05], [0.24, 5.54, 48.54], [3.97, 5.53, 48.61], [2.54, 3.9, 48.6], [4.93, 4.76, 47.19], [0.12, 3.15, 47.14], [2.65, 3.88, 45.75], [6.33, 3.83, 45.75], [0.17, 5.55, 45.75], [0.13, 3.15, 44.35], [4.93, 4.76, 44.3], [0.25, 5.49, 42.91], [3.93, 5.44, 42.91], [2.57, 3.94, 42.91], [4.93, 4.76, 41.52], [0.12, 3.15, 41.47], [2.65, 3.88, 40.07], [6.33, 3.83, 40.07], [0.17, 5.55, 40.07], [0.11, 3.14, 38.69], [4.91, 4.74, 38.55], [0.2, 5.49, 37.27], [3.9, 5.5, 37.19], [2.48, 3.91, 37.2], [4.76, 4.79, 35.69], [0.04, 3.12, 35.84], [2.47, 3.88, 34.28], [6.23, 3.88, 34.56], [7.12, 5.52, 34.46], [6.9, 3.05, 33.11], [2.61, 15.94, 52.55], [5.01, 16.77, 51.51], [1.66, 16.7, 51.32], [2.47, 18.46, 51.4], [2.54, 16.02, 49.9], [0.06, 17.65, 50.05], [2.64, 18.42, 48.54], [6.37, 18.4, 48.61], [4.94, 16.78, 48.6], [0.13, 17.64, 47.19], [2.53, 16.03, 47.14], [5.05, 16.76, 45.75], [1.52, 16.71, 45.75], [2.57, 18.42, 45.75], [2.53, 16.03, 44.35], [0.12, 17.64, 44.3], [2.65, 18.37, 42.91], [6.33, 18.32, 42.91], [4.97, 16.81, 42.91], [0.13, 17.64, 41.52], [2.53, 16.03, 41.47], [5.05, 16.76, 40.07], [1.52, 16.71, 40.07], [2.57, 18.42, 40.07], [2.54, 15.99, 38.73], [0.15, 17.62, 38.59], [2.63, 18.39, 37.31], [6.36, 18.37, 37.17], [4.97, 16.79, 37.29], [0.04, 17.64, 35.78], [2.56, 16.0, 35.99], [5.36, 16.83, 33.11], [1.86, 16.72, 34.45], [2.37, 18.48, 34.46], [3.03, 15.98, 33.39], [5.01, 19.16, 52.55], [0.21, 0.67, 51.51], [4.06, 0.61, 51.32], [4.87, 2.36, 51.4], [4.94, 19.24, 49.9], [2.46, 1.56, 50.05], [5.04, 2.32, 48.54], [1.57, 2.31, 48.61], [0.14, 0.68, 48.6], [2.53, 1.54, 47.19], [4.93, 19.25, 47.14], [0.25, 0.66, 45.75], [3.93, 0.61, 45.75], [4.97, 2.33, 45.75], [4.93, 19.25, 44.35], [2.53, 1.54, 44.3], [5.05, 2.27, 42.91], [1.52, 2.22, 42.91], [0.17, 0.72, 42.91], [2.53, 1.54, 41.52], [4.93, 19.25, 41.47], [0.25, 0.66, 40.07], [3.93, 0.61, 40.07], [4.97, 2.33, 40.07], [4.92, 19.23, 38.73], [2.52, 1.53, 38.58], [5.0, 2.28, 37.3], [1.5, 2.26, 37.21], [0.11, 0.71, 37.24], [2.34, 1.54, 35.75], [4.91, 19.25, 35.98], [0.07, 0.66, 34.36], [3.94, 0.59, 34.6], [4.68, 2.36, 34.55], [4.77, 19.21, 33.27], [0.21, 12.72, 52.55], [2.61, 13.55, 51.51], [6.46, 13.49, 51.32], [0.06, 15.24, 51.4], [0.14, 12.8, 49.9], [4.86, 14.43, 50.05], [0.24, 15.2, 48.54], [3.97, 15.18, 48.61], [2.54, 13.56, 48.6], [4.93, 14.42, 47.19], [0.12, 12.81, 47.14], [2.65, 13.54, 45.75], [6.33, 13.49, 45.75], [0.17, 15.2, 45.75], [0.13, 12.81, 44.35], [4.93, 14.42, 44.3], [0.25, 15.15, 42.91], [3.93, 15.1, 42.91], [2.57, 13.59, 42.91], [4.93, 14.42, 41.52], [0.12, 12.81, 41.47], [2.65, 13.54, 40.07], [6.33, 13.49, 40.07], [0.17, 15.2, 40.07], [0.19, 12.76, 38.69], [4.98, 14.37, 38.55], [0.29, 15.24, 37.27], [4.07, 15.25, 37.11], [2.58, 13.51, 37.18], [5.02, 14.46, 35.69], [0.18, 12.82, 35.91], [2.83, 13.59, 34.23], [6.56, 13.62, 34.53], [0.25, 15.21, 34.41], [0.42, 12.77, 33.24], [5.01, 9.5, 52.55], [0.21, 10.33, 51.51], [4.06, 10.27, 51.32], [4.87, 12.02, 51.4], [4.94, 9.58, 49.9], [2.46, 11.21, 50.05], [5.04, 11.98, 48.54], [1.57, 11.96, 48.61], [0.14, 10.34, 48.6], [2.53, 11.2, 47.19], [4.93, 9.59, 47.14], [0.25, 10.32, 45.75], [3.93, 10.27, 45.75], [4.97, 11.98, 45.75], [4.93, 9.59, 44.35], [2.53, 11.2, 44.3], [5.05, 11.93, 42.91], [1.52, 11.88, 42.91], [0.17, 10.37, 42.91], [2.53, 11.2, 41.52], [4.93, 9.59, 41.47], [0.25, 10.32, 40.07], [3.93, 10.27, 40.07], [4.97, 11.98, 40.07], [4.94, 9.56, 38.69], [2.56, 11.16, 38.57], [5.09, 12.0, 37.3], [1.59, 12.02, 37.24], [0.1, 10.29, 37.19], [2.5, 11.2, 35.71], [4.92, 9.51, 35.85], [0.24, 10.4, 34.44], [3.98, 10.38, 34.62], [4.96, 11.93, 34.55], [4.59, 9.66, 33.05]], "relaxed_positions_A": [[2.48, 18.68, 8.33], [4.63, 10.37, 8.19], [2.42, 6.29, 8.2], [2.98, 3.97, 8.85], [5.3, 15.63, 8.49], [4.66, 0.6, 8.93], [4.36, 12.81, 8.91], [2.75, 16.02, 9.02], [5.07, 2.86, 7.93], [2.02, 13.69, 8.33], [5.8, 6.84, 10.1], [1.23, 9.59, 10.28], [1.25, 2.77, 10.34], [1.19, 6.95, 10.36], [5.76, 9.68, 10.36], [1.43, 19.25, 10.74], [6.25, 16.29, 10.74], [6.12, 12.7, 10.86], [5.99, 19.05, 10.89], [1.54, 16.51, 11.31], [5.13, 3.63, 12.3], [2.16, 12.81, 12.47], [4.76, 6.54, 12.47], [2.56, 3.28, 12.58], [2.27, 10.16, 12.59], [2.17, 6.09, 12.62], [4.66, 13.39, 12.79], [4.6, 16.05, 12.73], [2.92, 0.42, 12.81], [4.71, 9.37, 12.79], [6.08, 18.99, 14.56], [0.73, 10.05, 14.67], [6.27, 6.39, 14.68], [6.08, 3.75, 14.7], [1.41, 15.77, 14.73], [1.29, 0.53, 14.8], [1.05, 12.89, 14.88], [6.03, 16.11, 14.95], [1.4, 3.17, 14.95], [5.69, 13.27, 15.12], [2.24, 6.83, 16.38], [4.87, 9.61, 16.57], [4.67, 2.9, 16.67], [4.79, 6.97, 16.74], [2.23, 9.67, 16.77], [4.98, 0.01, 16.91], [2.41, 16.63, 16.93], [2.53, 12.55, 17.0], [2.33, 19.27, 17.11], [4.96, 16.49, 17.29], [1.51, 3.61, 18.55], [5.8, 12.83, 18.72], [1.17, 6.45, 18.73], [6.15, 3.23, 18.8], [5.92, 10.19, 18.88], [5.79, 6.12, 18.95], [1.12, 13.41, 18.97], [0.93, 16.05, 18.99], [6.48, 0.39, 19.01], [1.12, 9.34, 19.12], [2.48, 18.99, 20.8], [4.33, 10.05, 20.91], [2.67, 6.39, 20.92], [2.48, 3.75, 20.94], [5.01, 15.77, 20.96], [4.89, 0.53, 21.04], [4.65, 12.89, 21.11], [2.43, 16.11, 21.18], [5.0, 3.17, 21.19], [2.09, 13.27, 21.36], [5.84, 6.83, 22.62], [1.27, 9.61, 22.81], [1.07, 2.9, 22.91], [1.19, 6.97, 22.98], [5.83, 9.67, 23.01], [1.38, 0.01, 23.15], [6.01, 16.63, 23.17], [6.14, 12.55, 23.24], [5.93, 19.27, 23.35], [1.36, 16.49, 23.53], [5.12, 3.61, 24.79], [2.2, 12.83, 24.96], [4.77, 6.45, 24.97], [2.55, 3.23, 25.04], [2.31, 10.19, 25.11], [2.19, 6.12, 25.19], [4.72, 13.41, 25.21], [4.53, 16.05, 25.23], [2.87, 0.39, 25.24], [4.73, 9.34, 25.35], [6.2, 18.9, 26.91], [0.62, 10.03, 27.06], [6.18, 6.43, 27.23], [6.12, 3.79, 27.17], [1.4, 15.7, 27.15], [1.34, 0.55, 27.3], [0.97, 12.85, 27.31], [6.05, 16.07, 27.4], [1.45, 3.19, 27.42], [5.61, 13.25, 27.61], [2.16, 6.89, 28.99], [4.57, 9.72, 29.07], [5.04, 2.82, 29.28], [4.74, 7.07, 29.32], [1.91, 9.64, 29.29], [5.15, 19.3, 29.24], [2.33, 16.62, 29.36], [2.05, 12.49, 29.66], [2.56, 19.26, 29.53], [4.87, 16.38, 29.72], [2.17, 3.53, 30.99], [4.98, 13.15, 31.48], [1.24, 5.94, 31.22], [6.99, 2.62, 31.03], [5.41, 10.57, 31.34], [5.81, 5.88, 31.35], [0.31, 13.53, 31.23], [0.83, 16.04, 31.37], [6.95, 0.03, 31.07], [0.53, 9.36, 31.49], [2.6, 6.29, 52.54], [5.0, 7.12, 51.5], [1.65, 7.06, 51.31], [2.45, 8.81, 51.39], [2.53, 6.37, 49.89], [0.04, 8.01, 50.05], [2.63, 8.77, 48.53], [6.36, 8.76, 48.6], [4.92, 7.13, 48.59], [0.11, 7.99, 47.18], [2.51, 6.38, 47.13], [5.04, 7.11, 45.74], [1.51, 7.06, 45.74], [2.56, 8.78, 45.74], [2.51, 6.38, 44.34], [0.11, 7.99, 44.29], [2.64, 8.72, 42.9], [6.31, 8.67, 42.9], [4.96, 7.17, 42.9], [0.11, 7.99, 41.51], [2.51, 6.38, 41.46], [5.04, 7.11, 40.06], [1.51, 7.06, 40.06], [2.56, 8.78, 40.06], [2.51, 6.36, 38.68], [0.11, 7.94, 38.58], [2.62, 8.74, 37.29], [6.31, 8.72, 37.23], [4.87, 7.12, 37.21], [7.19, 7.96, 35.71], [2.46, 6.33, 35.82], [4.88, 7.18, 34.22], [1.47, 7.15, 34.56], [2.4, 8.75, 34.56], [2.18, 6.42, 33.05], [0.2, 3.07, 52.54], [2.6, 3.9, 51.5], [6.45, 3.84, 51.31], [0.05, 5.59, 51.39], [0.13, 3.15, 49.89], [4.84, 4.79, 50.05], [0.23, 5.55, 48.53], [3.95, 5.54, 48.6], [2.52, 3.91, 48.59], [4.92, 4.77, 47.18], [0.11, 3.16, 47.13], [2.64, 3.89, 45.74], [6.31, 3.84, 45.74], [0.16, 5.56, 45.74], [0.11, 3.16, 44.34], [4.91, 4.77, 44.29], [0.23, 5.5, 42.9], [3.91, 5.45, 42.9], [2.56, 3.95, 42.9], [4.92, 4.77, 41.51], [0.11, 3.16, 41.46], [2.64, 3.89, 40.06], [6.31, 3.84, 40.06], [0.16, 5.56, 40.06], [0.1, 3.15, 38.69], [4.91, 4.75, 38.56], [0.19, 5.51, 37.26], [3.89, 5.5, 37.2], [2.48, 3.92, 37.21], [4.77, 4.8, 35.7], [0.05, 3.13, 35.84], [2.47, 3.91, 34.3], [6.23, 3.88, 34.55], [7.14, 5.54, 34.48], [6.91, 3.07, 33.11], [2.6, 15.95, 52.54], [5.0, 16.78, 51.5], [1.65, 16.72, 51.31], [2.45, 18.47, 51.39], [2.53, 16.03, 49.89], [0.04, 17.66, 50.05], [2.63, 18.43, 48.53], [6.36, 18.41, 48.6], [4.92, 16.79, 48.59], [0.11, 17.65, 47.18], [2.51, 16.04, 47.13], [5.04, 16.77, 45.74], [1.51, 16.72, 45.74], [2.56, 18.43, 45.74], [2.51, 16.04, 44.34], [0.11, 17.65, 44.29], [2.64, 18.38, 42.9], [6.31, 18.33, 42.9], [4.96, 16.82, 42.9], [0.11, 17.65, 41.51], [2.51, 16.04, 41.46], [5.04, 16.77, 40.06], [1.51, 16.72, 40.06], [2.56, 18.43, 40.06], [2.53, 16.0, 38.73], [0.14, 17.63, 38.59], [2.62, 18.39, 37.29], [6.35, 18.38, 37.16], [4.96, 16.8, 37.29], [0.04, 17.66, 35.77], [2.54, 16.01, 36.0], [5.38, 16.83, 33.09], [1.87, 16.72, 34.44], [2.4, 18.48, 34.46], [3.07, 15.98, 33.43], [5.0, 19.17, 52.54], [0.2, 0.68, 51.5], [4.05, 0.62, 51.31], [4.85, 2.37, 51.39], [4.93, 19.25, 49.89], [2.44, 1.57, 50.05], [5.03, 2.33, 48.53], [1.55, 2.32, 48.6], [0.12, 0.69, 48.59], [2.51, 1.55, 47.18], [4.91, 19.26, 47.13], [0.23, 0.67, 45.74], [3.91, 0.62, 45.74], [4.96, 2.34, 45.74], [4.92, 19.26, 44.34], [2.51, 1.55, 44.29], [5.04, 2.28, 42.9], [1.51, 2.23, 42.9], [0.16, 0.73, 42.9], [2.51, 1.55, 41.51], [4.91, 19.26, 41.46], [0.23, 0.67, 40.06], [3.91, 0.62, 40.06], [4.96, 2.34, 40.06], [4.91, 19.24, 38.72], [2.51, 1.54, 38.58], [4.99, 2.3, 37.29], [1.49, 2.27, 37.21], [0.11, 0.72, 37.24], [2.35, 1.55, 35.75], [4.92, 19.28, 35.98], [0.09, 0.68, 34.33], [3.95, 0.6, 34.59], [4.7, 2.37, 34.55], [4.81, 19.22, 33.28], [0.2, 12.73, 52.54], [2.6, 13.56, 51.5], [6.45, 13.5, 51.31], [0.05, 15.25, 51.39], [0.13, 12.81, 49.89], [4.84, 14.45, 50.05], [0.23, 15.21, 48.53], [3.95, 15.2, 48.6], [2.52, 13.57, 48.59], [4.92, 14.43, 47.18], [0.11, 12.82, 47.13], [2.64, 13.55, 45.74], [6.31, 13.5, 45.74], [0.16, 15.21, 45.74], [0.11, 12.82, 44.34], [4.91, 14.43, 44.29], [0.23, 15.16, 42.9], [3.91, 15.11, 42.9], [2.56, 13.6, 42.9], [4.92, 14.43, 41.51], [0.11, 12.82, 41.46], [2.64, 13.55, 40.06], [6.31, 13.5, 40.06], [0.16, 15.21, 40.06], [0.17, 12.77, 38.69], [4.97, 14.39, 38.56], [0.27, 15.25, 37.26], [4.05, 15.25, 37.12], [2.57, 13.53, 37.19], [5.0, 14.46, 35.71], [0.16, 12.82, 35.91], [2.82, 13.58, 34.25], [6.56, 13.61, 34.51], [0.24, 15.2, 34.42], [0.43, 12.77, 33.25], [5.0, 9.51, 52.54], [0.2, 10.34, 51.5], [4.05, 10.28, 51.31], [4.85, 12.03, 51.39], [4.93, 9.59, 49.89], [2.44, 11.23, 50.05], [5.03, 11.99, 48.53], [1.55, 11.98, 48.6], [0.12, 10.35, 48.59], [2.51, 11.21, 47.18], [4.91, 9.6, 47.13], [0.23, 10.33, 45.74], [3.91, 10.28, 45.74], [4.96, 12.0, 45.74], [4.92, 9.6, 44.34], [2.51, 11.21, 44.29], [5.04, 11.94, 42.9], [1.51, 11.89, 42.9], [0.16, 10.39, 42.9], [2.51, 11.21, 41.51], [4.91, 9.6, 41.46], [0.23, 10.33, 40.06], [3.91, 10.28, 40.06], [4.96, 12.0, 40.06], [4.93, 9.56, 38.68], [2.55, 11.17, 38.58], [5.07, 12.01, 37.29], [1.58, 12.02, 37.23], [0.09, 10.3, 37.21], [2.47, 11.2, 35.72], [4.92, 9.51, 35.86], [0.21, 10.4, 34.46], [3.95, 10.36, 34.61], [4.93, 11.92, 34.57], [4.62, 9.66, 33.06]], "largest_force_eV_per_A": 0.014}, "notes_on_the_results": {"warnings": ["In the slab of BaTiO₃, the elements' potentials have shifted from the bulk's by amounts that differ by 0.30 eV, and their mean places its edges.", "BaTiO₃'s bare levels, and so the dipole, are those of its partly filled plane, and may be far from a real surface's. So may the line-up, where the crystals hardly bond.", "The joined cell has rearranged, moving an atom of Ba in BaTiO₃ by 1.3 Å, and another search could end elsewhere."]}, "run_times": ["structure search with the learned potential PET-MAD and D3 (330 atoms): 1,291 s on 16 vCPUs (Intel Xeon).", "r²SCAN+rVV10 potentials and edges of a bulk crystal in our DFT code, 2 runs (5 to 30 atoms): 17 to 32 s each on 16 vCPUs (AMD EPYC, Intel Xeon).", "HSE06 band edges of a bulk crystal in our DFT code (30 atoms): 81 s on 60 vCPUs (Intel Xeon).", "HSE06 band edges of a bulk crystal in our DFT code (5 atoms): 19 s on 16 vCPUs (Intel Xeon).", "r²SCAN+rVV10 relaxation of a slab in our DFT code, 2 runs (330 atoms): 1,694 to 2,764 s each on 60 vCPUs (AMD EPYC).", "r²SCAN+rVV10 single point of a slab in our DFT code, 2 runs (330 atoms): 861 to 1,183 s each on 60 vCPUs (AMD EPYC).", "r²SCAN+rVV10 relaxation of a slab in our DFT code, 3 runs (120 to 210 atoms): 197 to 266 s each on 16 vCPUs (AMD EPYC).", "r²SCAN+rVV10 single point of a slab in our DFT code, 3 runs (120 to 210 atoms): 209 to 328 s each on 16 vCPUs (AMD EPYC)."]}